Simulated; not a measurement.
{"series": "Diffusion of C along the (10-11)[1-210] symmetric tilt boundary of metals", "what_changes": "the host", "about": "These values are gathered from the members' own records, and the series may have further members that aren't given here. A pair of members is compared in the methods that have both. The methods disagree on it if two put it in opposite orders, each by more than any stated margin, and it's otherwise too close to tell if one is within that margin. Signs are counted likewise. A percentage is null where the mean size is within the margin. Agreement between methods doesn't show that they're right.", "quantities": [{"quantity": "activation energy in the easiest direction, in eV", "methods_and_checks": [{"for": ["Co (hcp)"], "about": "Each activation energy counts from the lowest state in its own cell, so a boundary that binds the mover can have a higher one than the crystal and still carry more. H, B, C, N and O were made to travel only as interstitials. This sort missed its lab check, of activation energies in metals. Differences between guests in one metal were off by 0.41 eV, or 148% of their measured size. Differences between metals' self-diffusion were off by 0.50 eV, or 54% of their measured size. Most guests' measurements are of the triple product, which includes segregation, and were compared with the route's top over the guest in the perfect crystal. The median of three of our higher-energy boundaries stood for a polycrystal. Each was taken in its easiest direction, though a real polycrystal needs the harder ones too."}, {"for": ["Ru (hcp)"], "about": "r²SCAN forms and saddles in the DFT code, from a learned potential's search, with the other methods as single points on those structures, scaled to their own lattices. They're at 0 K, with one defect in a small periodic cell. Each activation energy counts from the lowest state in its own cell, so a boundary that binds the mover can have a higher one than the crystal and still carry more. H, B, C, N and O were made to travel only as interstitials. This sort missed its lab check, of activation energies in metals. Differences between guests in one metal were off by 0.41 eV, or 148% of their measured size. Differences between metals' self-diffusion were off by 0.50 eV, or 54% of their measured size. Most guests' measurements are of the triple product, which includes segregation, and were compared with the route's top over the guest in the perfect crystal. The median of three of our higher-energy boundaries stood for a polycrystal. Each was taken in its easiest direction, though a real polycrystal needs the harder ones too."}], "members": [{"member": "Co (hcp)"}, {"member": "Ru (hcp)", "r²SCAN": 1.01, "PBEsol": 1.11, "RPBE": 0.97}]}, {"quantity": "segregation energy of the lowest state, in eV (negative where it's bound)", "methods_and_checks": [{"for": ["Co (hcp)"], "about": "Each activation energy counts from the lowest state in its own cell, so a boundary that binds the mover can have a higher one than the crystal and still carry more. H, B, C, N and O were made to travel only as interstitials. This sort missed its lab check, of activation energies in metals. Differences between guests in one metal were off by 0.41 eV, or 148% of their measured size. Differences between metals' self-diffusion were off by 0.50 eV, or 54% of their measured size. Most guests' measurements are of the triple product, which includes segregation, and were compared with the route's top over the guest in the perfect crystal. The median of three of our higher-energy boundaries stood for a polycrystal. Each was taken in its easiest direction, though a real polycrystal needs the harder ones too."}, {"for": ["Ru (hcp)"], "about": "r²SCAN forms and saddles in the DFT code, from a learned potential's search, with the other methods as single points on those structures, scaled to their own lattices. They're at 0 K, with one defect in a small periodic cell. Each activation energy counts from the lowest state in its own cell, so a boundary that binds the mover can have a higher one than the crystal and still carry more. H, B, C, N and O were made to travel only as interstitials. This sort missed its lab check, of activation energies in metals. Differences between guests in one metal were off by 0.41 eV, or 148% of their measured size. Differences between metals' self-diffusion were off by 0.50 eV, or 54% of their measured size. Most guests' measurements are of the triple product, which includes segregation, and were compared with the route's top over the guest in the perfect crystal. The median of three of our higher-energy boundaries stood for a polycrystal. Each was taken in its easiest direction, though a real polycrystal needs the harder ones too."}], "members": [{"member": "Co (hcp)"}, {"member": "Ru (hcp)", "r²SCAN": -0.45, "PBEsol": -0.46, "RPBE": -0.38}]}, {"quantity": "activation energy in the easiest direction less the perfect crystal's, in eV", "methods_and_checks": [{"for": ["Co (hcp)"], "about": "Each activation energy counts from the lowest state in its own cell, so a boundary that binds the mover can have a higher one than the crystal and still carry more. H, B, C, N and O were made to travel only as interstitials. This sort missed its lab check, of activation energies in metals. Differences between guests in one metal were off by 0.41 eV, or 148% of their measured size. Differences between metals' self-diffusion were off by 0.50 eV, or 54% of their measured size. Most guests' measurements are of the triple product, which includes segregation, and were compared with the route's top over the guest in the perfect crystal. The median of three of our higher-energy boundaries stood for a polycrystal. Each was taken in its easiest direction, though a real polycrystal needs the harder ones too."}, {"for": ["Ru (hcp)"], "about": "r²SCAN forms and saddles in the DFT code, from a learned potential's search, with the other methods as single points on those structures, scaled to their own lattices. They're at 0 K, with one defect in a small periodic cell. Each activation energy counts from the lowest state in its own cell, so a boundary that binds the mover can have a higher one than the crystal and still carry more. H, B, C, N and O were made to travel only as interstitials. This sort missed its lab check, of activation energies in metals. Differences between guests in one metal were off by 0.41 eV, or 148% of their measured size. Differences between metals' self-diffusion were off by 0.50 eV, or 54% of their measured size. Most guests' measurements are of the triple product, which includes segregation, and were compared with the route's top over the guest in the perfect crystal. The median of three of our higher-energy boundaries stood for a polycrystal. Each was taken in its easiest direction, though a real polycrystal needs the harder ones too."}], "members": [{"member": "Co (hcp)"}, {"member": "Ru (hcp)", "r²SCAN": -0.44, "PBEsol": -0.46, "RPBE": -0.42}]}, {"quantity": "activation energy of that mover's dilute flux in the easiest direction less the perfect crystal's, in eV (with the segregation energy counted)", "methods_and_checks": [{"for": ["Co (hcp)"], "about": "Each activation energy counts from the lowest state in its own cell, so a boundary that binds the mover can have a higher one than the crystal and still carry more. H, B, C, N and O were made to travel only as interstitials. This sort missed its lab check, of activation energies in metals. Differences between guests in one metal were off by 0.41 eV, or 148% of their measured size. Differences between metals' self-diffusion were off by 0.50 eV, or 54% of their measured size. Most guests' measurements are of the triple product, which includes segregation, and were compared with the route's top over the guest in the perfect crystal. The median of three of our higher-energy boundaries stood for a polycrystal. Each was taken in its easiest direction, though a real polycrystal needs the harder ones too."}, {"for": ["Ru (hcp)"], "about": "r²SCAN forms and saddles in the DFT code, from a learned potential's search, with the other methods as single points on those structures, scaled to their own lattices. They're at 0 K, with one defect in a small periodic cell. Each activation energy counts from the lowest state in its own cell, so a boundary that binds the mover can have a higher one than the crystal and still carry more. H, B, C, N and O were made to travel only as interstitials. This sort missed its lab check, of activation energies in metals. Differences between guests in one metal were off by 0.41 eV, or 148% of their measured size. Differences between metals' self-diffusion were off by 0.50 eV, or 54% of their measured size. Most guests' measurements are of the triple product, which includes segregation, and were compared with the route's top over the guest in the perfect crystal. The median of three of our higher-energy boundaries stood for a polycrystal. Each was taken in its easiest direction, though a real polycrystal needs the harder ones too."}], "members": [{"member": "Co (hcp)"}, {"member": "Ru (hcp)", "r²SCAN": -0.89, "PBEsol": -0.92, "RPBE": -0.81}]}]}